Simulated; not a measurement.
{"formula": "Cu11Al9", "space_group": "P2/m", "property": "Bader charges", "method": {"name": "r²SCAN, with Bader's analysis of the density", "program": "our DFT code", "known_error": "In our tests on over 100 crystals, our DFT code's and VASP's mean charges of an element differed by 0.01 e in the median, and by about 0.3 e at most, in perchlorates, where our DFT code's match a calculation with all the electrons."}, "notes": ["Sites are numbered by element in the order of the structure's list, and are given only where an element's atoms differ by 0.05 e or more.", "A Bader charge is not an oxidation state: in a salt it's usually smaller, and in an alloy it also counts how the atoms share the space.", "Our own script averages the atoms' charges, and gives any maximum of the density on a bond between two like atoms of a non-metal or metalloid to those atoms.", "Electrons between the atoms, as in an electride, count as an atom's unless the density has a maximum there."], "values": {"mean_charges_e": {"Cu": -1.23, "Al": 1.5}, "charges_of_unlike_sites_e": {"Cu1": -0.3, "Cu2": -1.32, "Cu3": -1.41, "Cu4": -1.27, "Cu5": -1.34, "Cu6": -1.09, "Cu7": -1.55, "Al1": 1.44, "Al2": 1.4, "Al3": 1.59, "Al4": 1.56, "Al5": 1.5}, "mean_basin_volumes_Å3": {"Cu": 17.3, "Al": 8.9}}, "structure": {"cell": {"a": 6.803, "b": 4.05, "c": 9.817, "beta": 89.89}, "sites": [["Cu", "1a", 0, 0, 0], ["Cu", "1c", 0, 0, 0.5], ["Cu", "1e", 0.5, 0.5, 0], ["Cu", "2m", 0.021, 0, 0.7575], ["Cu", "2m", 0.3382, 0, 0.609], ["Cu", "2n", 0.1623, 0.5, 0.8893], ["Cu", "2n", 0.4825, 0.5, 0.7438], ["Al", "1h", 0.5, 0.5, 0.5], ["Al", "2m", 0.3046, 0, 0.3407], ["Al", "2m", 0.3684, 0, 0.8832], ["Al", "2n", 0.1167, 0.5, 0.6235], ["Al", "2n", 0.1902, 0.5, 0.1478]], "relaxed_in": "r²SCAN", "starting_structure": "a guess, made by putting other elements into another crystal's structure, and relaxing or resizing it with learned potentials"}, "ground_state": {"method": "r²SCAN", "program": "our DFT code", "energy_above_hull_meV_per_atom": 5, "magnetic_order": "none"}, "run_times": {"this_property": ["Our DFT code, r²SCAN single point with Bader charges (20 atoms, 336 k-points): 44 s on 16 vCPUs (AMD EPYC)."]}}